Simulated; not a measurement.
{"material": "Fd-3m C(111) on R-3c Ga₂O₃(0001)", "family": "junctions of semiconductors and insulators", "design": {"substrate": "Ga2O3 R-3c", "film": "C", "fit": 1}, "method": "One abrupt interface between two stoichiometric slabs in vacuum, at 0 K, with the film strained to the substrate. Indices are on the axes of each space group's standard setting. Each crystal was relaxed beforehand in r²SCAN+rVV10 in VASP. The learned potential PET-MAD ranked its faces and endings, and with D3 chose the arrangement, and but for magnetic metals and some other magnets set the film's thinning and inner displacements and each slab's far face, which DFT holds as they are. r²SCAN+rVV10 in our DFT code (PAW, 480 eV, dipole correction) relaxed up to 6 Å on each side of the interface, and the same atoms of each slab alone, for up to three pairs of endings. The values are those of the pair with the highest work of separation less the cost of its two cuts, which is the potential's less what the bare slabs gain in DFT. That pair's bare substrate is then looked up in a table, made once beforehand, of the slabs that this library's calculations relaxed for the same cut of that face. The lowest in the same cell and on the same k-mesh is taken, unless one on another mesh, or in a smaller cell that tiles this one, is clearly lower. Any with more paired anions is passed over. Here that gives none that is over 0.05 J/m² lower than the search's own. The bare film is the search's own, and may not be its lowest. The film is then joined to the relaxed bare substrate again, as it is wherever under 0.5 J/m² of work is left, or under 1.1 where only the bare slab has rebuilt diamond's (111) face. On that build the new cell ends 1.10 J/m² below the first, so it's reported, and its positions from the learned potential are that placing's. The single points of both bare slabs are then that build's too, as are the bulk runs that line the slabs up. HSE06's edges are from an earlier build, and keep the places that they have there against the middle of r²SCAN+rVV10's gap. Band edges are those of the unstrained bulk crystals in HSE06, plus any spin–orbit shift, lined up by the atoms' potentials in each slab's middle, and followed to the interface along any field there. The spin–orbit shifts of Ga₂O₃ are from r²SCAN in VASP.", "check_against_measurements": {"summary": "The valence offsets were compared with published measurements on 103 pairs, whatever face was measured, and the conduction offsets on 40, many of them derived from measured gaps. They were 0.91 and 0.93 eV off (root mean square). Half of the valence offsets were within 0.38 eV, but 19 missed by over 1 eV, and the worst by 3.9 eV. Sorted afterwards, those with a face that is said to be made neutral by a partly filled plane, or with a warning of a field, did no better than predicting no change, and those with a gap of over 6 eV were about 1.2 eV off. The work and the dipole are unchecked. About a fifth of the library was added after this comparison: most of its magnets, ordered alloys and semimetals, every crystal of over 24 atoms, and those with Pr, Nd or a noble gas.", "properties": {"valence offset": {"bar": "missed, with a mean error in a change of 0.92 eV, against a bar of 0.35 and 1.76 for predicting no change", "least_change_taken_as_resolved": "0.95 eV"}, "conduction offset": {"bar": "missed, with a mean error in a change of 0.70 eV, against a bar of 0.35 and 1.42 for predicting no change", "least_change_taken_as_resolved": "0.95 eV"}}}, "known_limit": "Our DFT code often warns that a k-mesh, which is shifted off Γ, lacks the crystal's symmetry. For 107 bulk crystals with that warning, the HSE06 gaps were within 0.1 eV of VASP's. Its effect on the slabs is untested.", "warnings": ["Nothing tests how far the two crystals would react in time, or whether this interface could be grown. Other faces, endings or oxygen contents can give very different values."], "caution": "Some of these results are doubtful; see the notes after them.", "substrate": {"formula": "Ga2O3", "space_group": "R-3c", "lattice_lengths_A": [4.985, 4.985, 13.421], "face": "(0001)", "cells_in_the_ending": 1, "outer_planes_before_relaxing": "Ga, O₃ at 0.8 Å, Ga at 1.6 Å, Ga at 2.2 Å", "on_the_relaxed_bare_face": "each element's outermost atom lies at a depth of 0.0 Å for Ga and 0.1 Å for O", "hse06_gap_eV": 4.63, "r2scan_rvv10_gap_without_spin_orbit_coupling_eV": 3.53, "spin_orbit_coupling_included": true, "bare_ionisation_energy_eV": 7.91, "bare_electron_affinity_eV": 3.28}, "film": {"formula": "C", "space_group": "Fd-3m", "lattice_lengths_A": [3.559, 3.559, 3.559], "face": "(111)", "cells_in_the_ending": 1, "outer_planes_before_relaxing": "C, C at 0.5 Å, C at 2.1 Å, C at 2.6 Å", "note": "The lattice lengths are the unstrained crystal's, and the bare levels the strained film's.", "hse06_gap_eV": 5.3, "r2scan_rvv10_gap_without_spin_orbit_coupling_eV": 4.33, "spin_orbit_coupling_included": false, "bare_ionisation_energy_eV": 6.2, "bare_electron_affinity_eV": 0.89}, "fit": "4 cells of C(111) on 1 of Ga₂O₃(0001), with [1-10] along [1-210], in 21.5 Å² and 100 atoms; the film is strained by −0.9% and −0.9% in the plane and +0.2% along its normal", "values": {"valence_offset_eV": null, "conduction_offset_eV": null, "work_of_separation_J_per_m2": 0.6, "shortest_distance_across_A": 2.5, "interface_dipole_eV": null, "alignment": null}, "standard_errors": {}, "definitions": {"valence_offset_eV": "The film's valence edge less the substrate's.", "conduction_offset_eV": "The film's conduction edge less the substrate's.", "work_of_separation_J_per_m2": "The energy to part the interface into two relaxed slabs, with the film still strained.", "shortest_distance_across_A": "The shortest distance between an atom of the substrate and one of the film.", "interface_dipole_eV": "How far joining raises the film's levels against the substrate's, from where a common vacuum level puts them."}, "search": ["the learned potential PET-MAD, with D3's dispersion, relaxed 32 placings, and has a work of separation of −0.22 J/m² for the first joined cell, against its own bare slabs", "Ga₂O₃ ends, before relaxing and in one cell of its face, in Ga, O₃ at 0.8 Å, Ga at 1.6 Å, Ga at 2.2 Å", "C ends, before relaxing and in one cell of its face, in C, C at 0.5 Å, C at 2.1 Å, C at 2.6 Å", "the far face of C, away from the interface, is capped with hydrogen, which the count of atoms includes"], "other_endings": [], "bonding": "shortest distance across 2.50 Å (C–Ga, the film's atom first); contacts within 1.17 times their covalent radii and 0.7 Å of both atoms' shortest: none", "structure": {"cell_A": [[4.985, 0.0, 0.0], [-2.493, 4.318, 0.0], [0.0, 0.0, 46.08]], "symbols": "Ga O O O Ga Ga O O O Ga Ga O O O Ga Ga O O O Ga Ga O O O Ga Ga O O O Ga Ga O O O Ga Ga O O O Ga C C C C C C C C C C C C C C H C C C C C C C C C C C C C C H C C C C C C C C C C C C C C H C C C C C C C C C C C C C C H", "substrate_atoms": 40, "positions_from_the_learned_potential_A": [[-0.0, 2.88, 6.69], [1.77, 2.94, 6.82], [1.55, 0.06, 6.82], [4.15, 1.32, 6.82], [2.49, 1.44, 7.71], [4.98, 0.0, 8.07], [3.26, 2.78, 9.06], [0.95, 1.43, 9.06], [3.27, 0.11, 9.06], [-0.0, 2.88, 9.92], [2.49, 1.44, 10.48], [-0.76, 1.57, 11.31], [1.51, 2.88, 11.31], [-0.76, 4.19, 11.31], [4.99, 0.0, 12.14], [-0.0, 2.88, 12.73], [0.76, 1.31, 13.55], [3.47, 0.0, 13.55], [3.25, 3.01, 13.55], [2.49, 1.44, 14.37], [4.99, 0.0, 14.96], [1.74, 0.13, 15.79], [4.01, 1.44, 15.79], [1.74, 2.75, 15.79], [-0.0, 2.88, 16.61], [2.49, 1.44, 17.2], [0.76, 4.19, 18.02], [-1.52, 2.89, 18.02], [0.75, 1.56, 18.02], [-2.49, 4.32, 18.86], [0.0, 2.88, 19.4], [1.72, 2.98, 20.27], [1.54, 0.0, 20.27], [4.21, 1.34, 20.27], [2.49, 1.44, 21.27], [0.0, 0.0, 21.62], [3.22, 2.82, 22.5], [0.94, 1.38, 22.5], [3.32, 0.12, 22.5], [0.0, 2.88, 22.6], [4.27, 1.03, 38.29], [0.53, 1.75, 37.81], [0.53, 1.75, 36.26], [-0.72, 2.47, 35.75], [-0.72, 2.47, 34.21], [4.27, 1.03, 33.7], [4.27, 1.03, 32.15], [0.53, 1.75, 31.64], [0.53, 1.75, 30.09], [-0.72, 2.47, 29.58], [-0.71, 2.47, 27.94], [4.22, 1.01, 27.49], [3.74, 0.72, 25.98], [-0.07, 1.4, 25.27], [4.27, 1.03, 39.39], [1.78, 1.03, 38.29], [3.02, 1.75, 37.81], [3.02, 1.75, 36.26], [1.78, 2.47, 35.75], [1.78, 2.47, 34.21], [1.78, 1.03, 33.7], [1.78, 1.03, 32.15], [3.02, 1.75, 31.64], [3.02, 1.75, 30.09], [1.78, 2.47, 29.58], [1.78, 2.47, 28.1], [1.83, 1.06, 27.53], [1.15, 0.67, 25.27], [2.33, 1.35, 25.99], [1.78, 1.03, 39.39], [3.02, 3.19, 38.29], [-0.72, 3.91, 37.81], [-0.72, 3.91, 36.26], [0.53, 0.31, 35.75], [0.53, 0.31, 34.21], [3.02, 3.19, 33.7], [3.02, 3.19, 32.15], [-0.72, 3.91, 31.64], [-0.72, 3.91, 30.09], [0.53, 0.31, 29.58], [0.52, 0.31, 27.93], [2.98, 3.16, 27.49], [2.49, 2.88, 25.98], [-1.32, 3.56, 25.27], [3.02, 3.19, 39.39], [0.53, 3.19, 38.29], [1.78, 3.91, 37.81], [1.78, 3.91, 36.26], [3.02, 0.31, 35.75], [3.02, 0.31, 34.21], [0.53, 3.19, 33.7], [0.53, 3.19, 32.15], [1.78, 3.91, 31.64], [1.78, 3.91, 30.09], [3.02, 0.31, 29.58], [3.02, 0.31, 28.1], [0.59, 3.22, 27.52], [-0.1, 2.83, 25.27], [1.08, 3.51, 25.98], [0.53, 3.19, 39.39]], "relaxed_positions_A": [[-0.0, 2.88, 6.69], [1.77, 2.94, 6.82], [1.55, 0.06, 6.82], [4.15, 1.32, 6.82], [2.49, 1.44, 7.71], [4.98, 0.0, 8.07], [3.26, 2.78, 9.06], [0.95, 1.43, 9.06], [3.27, 0.11, 9.06], [-0.0, 2.88, 9.92], [2.49, 1.44, 10.48], [-0.76, 1.57, 11.31], [1.51, 2.88, 11.31], [-0.76, 4.19, 11.31], [4.99, 0.0, 12.14], [0.0, 2.88, 12.73], [0.76, 1.31, 13.55], [3.47, 0.0, 13.55], [3.25, 3.01, 13.55], [2.49, 1.44, 14.37], [4.99, 0.0, 14.96], [1.74, 0.13, 15.79], [4.01, 1.44, 15.79], [1.74, 2.75, 15.79], [0.0, 2.88, 16.61], [2.49, 1.44, 17.2], [0.76, 4.19, 18.01], [-1.51, 2.88, 18.02], [0.75, 1.56, 18.02], [-2.49, 4.32, 18.84], [0.0, 2.88, 19.41], [1.73, 2.99, 20.26], [1.55, 0.01, 20.27], [4.21, 1.33, 20.26], [2.5, 1.45, 21.25], [0.0, 0.0, 21.6], [3.22, 2.82, 22.5], [0.95, 1.39, 22.46], [3.35, 0.13, 22.54], [0.01, 2.89, 22.73], [4.25, 1.03, 38.28], [0.52, 1.75, 37.79], [0.51, 1.75, 36.25], [-0.73, 2.47, 35.73], [-0.73, 2.47, 34.19], [4.25, 1.03, 33.68], [4.25, 1.03, 32.14], [0.51, 1.75, 31.62], [0.51, 1.75, 30.08], [-0.73, 2.47, 29.56], [-0.73, 2.47, 27.92], [4.21, 1.0, 27.48], [3.72, 0.73, 25.95], [-0.09, 1.4, 25.28], [4.26, 1.03, 39.38], [1.76, 1.03, 38.28], [3.01, 1.75, 37.79], [3.01, 1.75, 36.25], [1.76, 2.47, 35.73], [1.76, 2.47, 34.19], [1.76, 1.03, 33.68], [1.76, 1.03, 32.14], [3.01, 1.75, 31.62], [3.01, 1.75, 30.08], [1.76, 2.47, 29.56], [1.76, 2.47, 28.08], [1.82, 1.06, 27.51], [1.14, 0.67, 25.27], [2.32, 1.35, 25.96], [1.76, 1.03, 39.38], [3.01, 3.19, 38.28], [-0.73, 3.91, 37.79], [-0.73, 3.91, 36.25], [0.52, 0.31, 35.73], [0.51, 0.31, 34.19], [3.01, 3.19, 33.68], [3.01, 3.19, 32.14], [-0.73, 3.91, 31.62], [-0.73, 3.91, 30.08], [0.51, 0.31, 29.56], [0.52, 0.31, 27.92], [2.96, 3.16, 27.48], [2.47, 2.89, 25.95], [-1.35, 3.57, 25.27], [3.01, 3.19, 39.38], [0.51, 3.19, 38.28], [1.76, 3.91, 37.79], [1.76, 3.91, 36.25], [3.01, 0.31, 35.73], [3.01, 0.31, 34.19], [0.51, 3.19, 33.68], [0.51, 3.19, 32.14], [1.76, 3.91, 31.62], [1.76, 3.91, 30.08], [3.01, 0.31, 29.56], [3.01, 0.31, 28.08], [0.57, 3.22, 27.51], [-0.1, 2.83, 25.22], [1.06, 3.51, 25.97], [0.52, 3.19, 39.38]], "largest_force_eV_per_A": 0.084}, "notes_on_the_results": {"warnings": ["Alone, the slab of C has states deep in its gap, as a face that isn't fully reconstructed does. Its bare levels, the dipole and the work may therefore be far from a real surface's, and so may the line-up where the crystals hardly bond.", "The comparison with measurements had each search's own bare slabs and joined cell, so it doesn't test a work that is found this way."], "why_null": "Values of valence_offset_eV, conduction_offset_eV, interface_dipole_eV and alignment that aren't known to be sound are left out."}, "run_times": ["structure search with the learned potential PET-MAD and D3 (100 atoms): 315 s on 16 vCPUs (AMD EPYC).", "r²SCAN+rVV10 potentials and edges of a bulk crystal in our DFT code, 2 runs (2 to 10 atoms): 5 to 7 s each on 16 vCPUs (AMD EPYC).", "HSE06 band edges of a bulk crystal in our DFT code, 2 runs (2 to 10 atoms): 4 to 7 s each on 16 vCPUs (AMD EPYC).", "r²SCAN+rVV10 relaxation of a slab in our DFT code, 3 runs (40 to 100 atoms): 74 to 344 s each on 16 vCPUs (AMD EPYC, Intel Xeon).", "r²SCAN+rVV10 single point of a slab in our DFT code, 3 runs (40 to 100 atoms): 17 to 83 s each on 16 vCPUs (AMD EPYC, Intel Xeon).", "r²SCAN+rVV10 single point of a slab in our DFT code, 2 runs (100 atoms): 51 to 149 s each on 16 vCPUs (AMD EPYC, Intel Xeon).", "r²SCAN+rVV10 single point of a slab in our DFT code, 2 runs (40 to 60 atoms): 28 to 59 s each on 8 vCPUs (AMD EPYC, Intel Xeon).", "potentials and band edges of a bulk crystal in our DFT code, in r²SCAN+rVV10, 2 runs (2 to 10 atoms): 4 to 6 s each on 16 vCPUs (AMD EPYC, Intel Xeon).", "search of a film's placings with the learned potential PET-MAD and D3 (100 atoms): 56 s on 16 vCPUs (Intel Xeon).", "r²SCAN+rVV10 relaxation of a slab in our DFT code (100 atoms): 555 s on 16 vCPUs (Intel Xeon).", "HSE06 band edges of Ga₂O₃, at listed points and over the zone, in our DFT code (10 atoms): 16 s on 16 vCPUs (Intel Xeon).", "HSE06 band edges of C, at listed points and over the zone, in our DFT code (2 atoms): 6 s on 16 vCPUs (AMD EPYC)."]}